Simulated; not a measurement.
{"series": "Paramagnetic pairs with a vacancy of Ga in zinc-blende GaP, at the charge -1", "what_changes": "its partner (a small v is a vacancy)", "about": "These values are gathered from the members' own records, and the series may have further members that aren't given here. A pair of members is compared in the methods that have both. The methods disagree on it if two put it in opposite orders, each by more than any stated margin, and it's otherwise too close to tell if one is within that margin. Signs are counted likewise. A percentage is null where the mean size is within the margin. Agreement between methods doesn't show that they're right.", "quantities": [{"quantity": "the principal hyperfine coupling of ⁶⁹Ga, for the shell and along the axis where it's largest in HSE06, in MHz", "methods_and_checks": ["These are calculated by DFT in VASP, in HSE06, a dielectric-dependent PBE0, r²SCAN and PBEsol, all at HSE06's static structure, with no spin–orbit coupling. Even in the hybrids, a small isotropic part can be off by tens of per cent or more for that reason, as each record's tests on radicals show. Each cell has one k-point. For the same spin density a coupling goes as 1/S. Against measured couplings, HSE06's median error in size was 7% for nuclei other than transition-metal guests' own, which passed our check, and 39% for those, which missed it: d³ and d⁵ ions were too small, and the d⁷ and d⁸ ions of Co, Ni and Cu too large."], "members": [{"member": "H_i, S = 1/2", "HSE06": -56.9, "DD-PBE0": -47.4, "r²SCAN": -49.0, "PBEsol": -33.4}, {"member": "N_P, S = 1", "HSE06": -24.7, "DD-PBE0": -20.2, "r²SCAN": -22.6, "PBEsol": -14.3}, {"member": "O_P, S = 1/2", "note": "its own record has a further note. The energy changes little in HSE06 as the spin is shared otherwise among its atoms, so a real centre may share it otherwise, or show an average.", "HSE06": 54.3, "DD-PBE0": 54.3, "r²SCAN": 56.2}, {"member": "S_P, S = 1/2", "note": "its own record has a further note. The energy changes little in HSE06 as the spin is shared otherwise among its atoms, so a real centre may share it otherwise, or show an average.", "HSE06": -55.4, "DD-PBE0": -46.2, "r²SCAN": -47.3, "PBEsol": -33.0}, {"member": "Si_Ga, S = 1/2", "HSE06": -50.5, "DD-PBE0": -41.5, "r²SCAN": -43.3, "PBEsol": -27.6}, {"member": "Te_P, S = 1/2", "HSE06": -55.6, "DD-PBE0": -46.0, "r²SCAN": -46.6, "PBEsol": -31.1}, {"member": "v_P, S = 1/2", "note": "never the lowest charge", "HSE06": 338.0, "DD-PBE0": 318.0, "r²SCAN": 339.0, "PBEsol": 284.0}]}, {"quantity": "the principal hyperfine coupling of ³¹P, for the shell and along the axis where it's largest in HSE06, in MHz", "methods_and_checks": ["These are calculated by DFT in VASP, in HSE06, a dielectric-dependent PBE0, r²SCAN and PBEsol, all at HSE06's static structure, with no spin–orbit coupling. Even in the hybrids, a small isotropic part can be off by tens of per cent or more for that reason, as each record's tests on radicals show. Each cell has one k-point. For the same spin density a coupling goes as 1/S. Against measured couplings, HSE06's median error in size was 7% for nuclei other than transition-metal guests' own, which passed our check, and 39% for those, which missed it: d³ and d⁵ ions were too small, and the d⁷ and d⁸ ions of Co, Ni and Cu too large."], "members": [{"member": "H_i, S = 1/2", "HSE06": 809.0, "DD-PBE0": 688.0, "r²SCAN": 810.0, "PBEsol": 580.0}, {"member": "N_P, S = 1", "HSE06": 413.0, "DD-PBE0": 363.0, "r²SCAN": 413.0, "PBEsol": 322.0}, {"member": "O_P, S = 1/2", "note": "its own record has a further note. The energy changes little in HSE06 as the spin is shared otherwise among its atoms, so a real centre may share it otherwise, or show an average.", "HSE06": 876.0, "DD-PBE0": 759.0, "r²SCAN": 890.0, "PBEsol": 656.0}, {"member": "S_P, S = 1/2", "note": "its own record has a further note. The energy changes little in HSE06 as the spin is shared otherwise among its atoms, so a real centre may share it otherwise, or show an average.", "HSE06": 875.0, "DD-PBE0": 755.0, "r²SCAN": 886.0, "PBEsol": 653.0}, {"member": "Si_Ga, S = 1/2", "HSE06": 914.0, "DD-PBE0": 790.0, "r²SCAN": 917.0, "PBEsol": 680.0}, {"member": "Te_P, S = 1/2", "HSE06": 833.0, "DD-PBE0": 710.0, "r²SCAN": 842.0, "PBEsol": 596.0}, {"member": "v_P, S = 1/2", "note": "never the lowest charge", "HSE06": 44.4, "DD-PBE0": 40.8, "r²SCAN": 50.9, "PBEsol": 36.0}], "agreement": {"margin": 1.0, "all methods": {"on_each_member's_sign": {"agree": 7, "disagree": 0}, "on_each_pair's_order": {"agree": 20, "disagree": 0, "too_close_to_tell": 1}}, "DD-PBE0 against HSE06": {"on_each_member's_sign": {"agree": 7, "disagree": 0}, "on_each_pair's_order": {"agree": 20, "disagree": 0, "too_close_to_tell": 1}, "mean_difference": -94.1, "mean_absolute_difference_as_percent_of_the_mean_size": 13.8, "mean_absolute_difference_in_changes_between_members_as_percent_of_their_mean_size": 14.2}, "r²SCAN against HSE06": {"on_each_member's_sign": {"agree": 7, "disagree": 0}, "on_each_pair's_order": {"agree": 20, "disagree": 0, "too_close_to_tell": 1}, "mean_difference": 6.36, "mean_absolute_difference_as_percent_of_the_mean_size": 0.9, "mean_absolute_difference_in_changes_between_members_as_percent_of_their_mean_size": 1.9}, "PBEsol against HSE06": {"on_each_member's_sign": {"agree": 7, "disagree": 0}, "on_each_pair's_order": {"agree": 20, "disagree": 0, "too_close_to_tell": 1}, "mean_difference": -177.0, "mean_absolute_difference_as_percent_of_the_mean_size": 26.1, "mean_absolute_difference_in_changes_between_members_as_percent_of_their_mean_size": 27.2}}}]}